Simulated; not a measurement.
{"formula": "Ba4YIr3O12", "space_group": "C2/m", "property": "infrared spectrum", "method": {"name": "PBEsol+U (U = 2.5 eV on Ir), from the harmonic vibrations at Γ and the Born charges", "program": "dft", "known_error": "In our tests of r²SCAN on 200 measured infrared and Raman lines of 41 crystals, half of the frequencies were within 1.6% and nine in ten within 7%, soft ones worst, but no intensity was compared with a measurement; none of those tests was on a magnet or was in PBEsol+U."}, "notes": ["By symmetry, the optical modes are 16Ag + 11Bg, seen in Raman spectra alone; and 12Au + 18Bu, seen in infrared spectra alone.", "Only a few kinds of bond are examined in naming a mode's motion, so it may also stretch others.", "The lines are at their harmonic, transverse frequencies. Stability away from Γ wasn't calculated. Intensities are areas, averaged over directions and for a mole of the formula as it's written. A relative one has the largest as 100, and is null where symmetry forbids the line. Brackets give the direction of the field that is absorbed. Only the main shares of the kinetic energy are given.", "The remaining notes are on the crystal's structure and ground state.", "The ground state's two gaps alone don't show whether spin–orbit coupling has inverted the bands.", "The magnetic orders were compared without spin–orbit coupling, which is strong on Ir, and can change which is lowest.", "r²SCAN can choose the wrong magnetic order, or give one to a crystal that really has none."], "caution": "Some of these results are doubtful; see the notes after them.", "structure": {"cell": {"a": 10.121, "b": 5.928, "c": 10.431, "beta": 110.66}, "sites": [["Ba", "4i", 0.1278, 0, 0.3859], ["Ba", "4i", 0.2833, 0, 0.8586], ["Y", "2a", 0, 0, 0], ["Ir", "2d", 0, 0.5, 0.5], ["Ir", "4i", 0.4217, 0, 0.2421], ["O", "4i", 0.2286, 0, 0.1189], ["O", "4i", 0.3798, 0, 0.6186], ["O", "8j", 0.0321, 0.2613, 0.8645], ["O", "8j", 0.1153, 0.2608, 0.6315]], "relaxed_in": "r²SCAN", "starting_structure": "a guess, made by putting other elements into another crystal's structure, and relaxing or resizing it with learned potentials"}, "values": {"infrared_active_lines": 30, "strongest_line_cm-1": null}, "ground_state": {"method": "r²SCAN", "program": "dft", "energy_above_hull_meV_per_atom": 0, "magnetic_order": "antiferromagnetic"}, "notes_on_the_results": {"notes": ["In r²SCAN the gap is under 0.3 eV, so the crystal was relaxed again in PBEsol+U, with a U of 2.5 eV on Ir. These results are for that crystal, and the structure that is given is the one from which it began. The new cell is 1.9% smaller, and its gap on the k-mesh is 0.15 eV. In PBEsol+U the least direct gap is only 0.17 eV, under our limit of 0.3 eV, below which the response to a field may not be converged. So the spectrum's numbers are only as calculated, and none but the number of lines counts as a value.", "The second strongest line, at 596 cm⁻¹, is 97% as strong as the strongest, so a small error could make them change places.", "The Born charges, as means over directions and each element's atoms, are 2.93 for Ba, 6.32 for Y, 3.06 for Ir and −2.27 for O. A line's dipole needn't follow from the mean Born charges, since their principal values run from 1.93 to 3.35 for Ba, from 5.31 to 8.07 for Y, from −0.23 to 12.09 for Ir and from −5.62 to −0.78 for O.", "Spin–orbit coupling may invert the bands, and these values, which leave it out, could then be far off.", "The remaining notes are on the crystal's structure and ground state.", "Without a U, the gap in r²SCAN of a compound with moments on an open d shell can be several times too narrow."]}, "run_times": {"this_property": ["PBEsol+U single point, 12 runs (20 atoms, spin-polarised): from 10 s (24 k-points, light settings) to 18 s (32 k-points) on 4 vCPUs (AMD EPYC), summing to 2.8 min.", "PBEsol+U single point, 2 runs (20 atoms, spin-polarised): 44 s (147 k-points) and 54 s (192 k-points) on 16 vCPUs (Intel Xeon).", "PBEsol+U search for the lowest filling of the orbitals, 2 runs (20 atoms, 15 k-points, spin-polarised, light settings): 13 to 49 s each on 4 vCPUs (AMD EPYC).", "PBEsol+U relaxation (20 atoms, 64 k-points, spin-polarised, 7 steps): 45 s on 16 vCPUs (Intel Xeon).", "PBEsol+U single point with band energies, 3 runs (20 atoms, 147 k-points, spin-polarised): from 24 s (bands at 39 k-points) to 84 s (bands at 151 k-points) on 16 vCPUs, summing to 2.3 min.", "PBEsol+U DFPT Γ-point phonons, permittivity and Born charges with their ground state (20 atoms, 147 k-points, 243-point k-mesh for the density and further k-points of its own for the field's response, spin-polarised): 12 min on 32 vCPUs (Intel Xeon).", "Together these used 8.0 vCPU-hours."]}}